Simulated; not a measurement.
{"series": "Core-level shifts of the host's atoms around a guest on a site of O next to a vacancy of O in rock-salt MgO", "what_changes": "the guest and the charge, and with them at times the shape or the kind of site", "about": "These values are gathered from the members' own records, and the series may have further members that aren't given here. A pair of members is compared in the methods that have both. The methods disagree on it if two put it in opposite orders, each by more than any stated margin, and it's otherwise too close to tell if one is within that margin. Signs are counted likewise. A percentage is null where the mean size is within the margin. Agreement between methods doesn't show that they're right.", "quantities": [{"quantity": "the Mg 2p shift of the defect's own Mg, or else of the one whose bonds it changes most, or if our count of bonds finds none, of the one within 5.5 Å that has the largest initial-state shift, against its own site in the perfect crystal (or, if it's on none, the mean of the sites), in eV", "methods_and_checks": ["Each is a ΔSCF shift in VASP, with a whole core hole, on r²SCAN's structure in a cell of 160 sites, and is positive for a higher binding energy. A small v is a vacancy. This method missed its lab check: r²SCAN's shifts of hosts' atoms were a mean 56% off those measured for the same bonds at surfaces, at interfaces and in films, mostly too large at charged defects and too small at neutral ones, and its shifts of guests were 89% off. That of Si–H in silicon had the wrong sign, and no metal's line was checked. In our test on one pair of gas molecules, the frozen core of this PAW file for Mg made the Mg 2p shift 13% larger than all-electron ΔSCF's in PySCF."], "members": [{"member": "F_O–v_O(+1)", "note": "The Mg is on or near a site of its own, 2.1 Å from the nearest part of the defect, and has 4 O at 2.02 to 2.09 Å and 1 F at 2.25 Å.", "r²SCAN": 0.27, "HSE06": 0.3, "PBEsol": 0.32}, {"member": "N_O–v_O(+1)", "note": "The Mg is on or near a site of its own, 2.0 Å from the nearest part of the defect, and has 4 O at 1.98 to 2.13 Å and 1 N at 2.03 Å.", "r²SCAN": -0.06, "HSE06": -0.04, "PBEsol": -0.01}, {"member": "N_O–v_O(-1)", "note": "The Mg is on or near a site of its own, 2.1 Å from the nearest part of the defect, and has 1 N at 2.05 Å and 4 O at 2.11 to 2.16 Å.", "r²SCAN": -1.33, "HSE06": -1.3, "PBEsol": -1.22}], "agreement": {"margin": 0.1, "all methods": {"on_each_member's_sign": {"agree": 2, "disagree": 0, "too_close_to_tell": 1}, "on_each_pair's_order": {"agree": 3, "disagree": 0}}, "HSE06 against r²SCAN": {"on_each_member's_sign": {"agree": 2, "disagree": 0, "too_close_to_tell": 1}, "on_each_pair's_order": {"agree": 3, "disagree": 0}, "mean_difference": 0.0267, "mean_absolute_difference_as_percent_of_the_mean_size": 4.8, "mean_absolute_difference_in_changes_between_members_as_percent_of_their_mean_size": 0.6}, "PBEsol against r²SCAN": {"on_each_member's_sign": {"agree": 2, "disagree": 0, "too_close_to_tell": 1}, "on_each_pair's_order": {"agree": 3, "disagree": 0}, "mean_difference": 0.07, "mean_absolute_difference_as_percent_of_the_mean_size": 12.7, "mean_absolute_difference_in_changes_between_members_as_percent_of_their_mean_size": 3.8}}}, {"quantity": "the O 1s shift of any O that is bonded to H, or else of the defect's own O, or else of the one whose bonds it changes most, or if our count of bonds finds none, of the one within 5.5 Å that has the largest initial-state shift, against its own site in the perfect crystal (or, if it's on none, the mean of the sites), in eV", "methods_and_checks": ["Each is a ΔSCF shift in VASP, with a whole core hole, on r²SCAN's structure in a cell of 160 sites, and is positive for a higher binding energy. A small v is a vacancy. This method missed its lab check: r²SCAN's shifts of hosts' atoms were a mean 56% off those measured for the same bonds at surfaces, at interfaces and in films, mostly too large at charged defects and too small at neutral ones, and its shifts of guests were 89% off. That of Si–H in silicon had the wrong sign, and no metal's line was checked."], "members": [{"member": "F_O–v_O(+1)", "note": "The O is on or near a site of its own, 3.0 Å from the nearest part of the defect, and has 6 Mg at 2.08 to 2.14 Å. It was chosen for its initial-state shift.", "r²SCAN": 0.34, "HSE06": 0.34, "PBEsol": 0.34}, {"member": "N_O–v_O(+1)", "note": "The O is on or near a site of its own, 2.9 Å from the nearest part of the defect, and has 6 Mg at 2.07 to 2.19 Å. It was chosen for its initial-state shift.", "r²SCAN": 0.54, "HSE06": 0.56, "PBEsol": 0.51}, {"member": "N_O–v_O(-1)", "note": "The O is on or near a site of its own, 3.0 Å from the nearest part of the defect, and has 6 Mg at 2.06 to 2.15 Å. It was chosen for its initial-state shift.", "r²SCAN": -0.64, "HSE06": -0.63, "PBEsol": -0.61}], "agreement": {"margin": 0.1, "all methods": {"on_each_member's_sign": {"agree": 3, "disagree": 0}, "on_each_pair's_order": {"agree": 3, "disagree": 0}}, "HSE06 against r²SCAN": {"on_each_member's_sign": {"agree": 3, "disagree": 0}, "on_each_pair's_order": {"agree": 3, "disagree": 0}, "mean_difference": 0.01, "mean_absolute_difference_as_percent_of_the_mean_size": 2.0, "mean_absolute_difference_in_changes_between_members_as_percent_of_their_mean_size": 1.7}, "PBEsol against r²SCAN": {"on_each_member's_sign": {"agree": 3, "disagree": 0}, "on_each_pair's_order": {"agree": 3, "disagree": 0}, "mean_difference": 0.0, "mean_absolute_difference_as_percent_of_the_mean_size": 3.9, "mean_absolute_difference_in_changes_between_members_as_percent_of_their_mean_size": 5.1}}}]}